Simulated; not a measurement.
{"series": "Adsorption of NH3 on bare Al₂O₃", "what_changes": "its form and face", "about": "These values are gathered from the members' own records, and the series may have further members that aren't given here. A pair of members is compared in the methods that have both. The methods disagree on it if two put it in opposite orders, each by more than any stated margin, and it's otherwise too close to tell if one is within that margin. Signs are counted likewise. A percentage is null where the mean size is within the margin. Agreement between methods doesn't show that they're right.", "quantities": [{"quantity": "adsorption energy, in eV", "methods_and_checks": ["Plane-wave PAW DFT, with one adsorbate in a periodic slab's cell. A learned potential proposed the poses, r²SCAN+rVV10 relaxed the best, and the other functionals took its lowest structure, which they relaxed again on metals and left as it was elsewhere, so another form may be lower in them. Each value is for the lowest structure found in which the adsorbate stays whole, counted from the clean slab and the free adsorbate, and is negative for binding. A member that reacted in every start, or in effect in its lowest structure, is missing. Reactions weren't searched for and no barrier was calculated, so a member with no remark on a lower product may be only metastable too. Members can also differ in their cell, as each one's coverage shows, and unlike surfaces in their slab's thickness and in how fully they're ended."], "members": [{"member": "bare α-Al₂O₃(0001)", "note": "0.7 per nm²; N bonded to the surface's Al at 1.97 Å", "r²SCAN+rVV10": -1.83, "rev-vdW-DF2": -1.68, "RPBE-D3": -1.58, "HSE06-D3": -1.84, "ωB97M-V": -1.78}, {"member": "bare α-Al₂O₃(1-102)", "note": "0.8 per nm²; N bonded to the surface's Al at 1.99 Å, hydrogen-bonded", "r²SCAN+rVV10": -1.76, "rev-vdW-DF2": -1.63, "RPBE-D3": -1.56, "HSE06-D3": -1.73, "ωB97M-V": -1.72}, {"member": "bare amorphous Al₂O₃", "note": "0.9 per nm²; N bonded to the surface's Al at 2.00 Å; its class is unchecked against measurements. ", "r²SCAN+rVV10": -1.61, "rev-vdW-DF2": -1.49, "RPBE-D3": -1.41, "HSE06-D3": -1.56, "ωB97M-V": -1.55}], "agreement": {"margin": 0.05, "all methods": {"on_each_member's_sign": {"agree": 3, "disagree": 0}, "on_each_pair's_order": {"agree": 2, "disagree": 0, "too_close_to_tell": 1}}, "rev-vdW-DF2 against r²SCAN+rVV10": {"on_each_member's_sign": {"agree": 3, "disagree": 0}, "on_each_pair's_order": {"agree": 2, "disagree": 0, "too_close_to_tell": 1}, "mean_difference": 0.133, "mean_absolute_difference_as_percent_of_the_mean_size": 7.7, "mean_absolute_difference_in_changes_between_members_as_percent_of_their_mean_size": 13.6}, "RPBE-D3 against r²SCAN+rVV10": {"on_each_member's_sign": {"agree": 3, "disagree": 0}, "on_each_pair's_order": {"agree": 2, "disagree": 0, "too_close_to_tell": 1}, "mean_difference": 0.217, "mean_absolute_difference_as_percent_of_the_mean_size": 12.5, "mean_absolute_difference_in_changes_between_members_as_percent_of_their_mean_size": 22.7}, "HSE06-D3 against r²SCAN+rVV10": {"on_each_member's_sign": {"agree": 3, "disagree": 0}, "on_each_pair's_order": {"agree": 3, "disagree": 0}, "mean_difference": 0.0233, "mean_absolute_difference_as_percent_of_the_mean_size": 1.7, "mean_absolute_difference_in_changes_between_members_as_percent_of_their_mean_size": 27.3}, "ωB97M-V against r²SCAN+rVV10": {"on_each_member's_sign": {"agree": 3, "disagree": 0}, "on_each_pair's_order": {"agree": 3, "disagree": 0}, "mean_difference": 0.05, "mean_absolute_difference_as_percent_of_the_mean_size": 2.9, "mean_absolute_difference_in_changes_between_members_as_percent_of_their_mean_size": 9.1}}}]}